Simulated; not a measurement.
{"formula": "FrTl5I6", "space_group": "C2/m", "property": "orbital make-up of the electronic states", "method": {"name": "r²SCAN+rVV10, with Löwdin's projections of the states", "program": "our DFT code", "known_error": "In our tests on 61 crystals, our DFT code and VASP agreed within 0.05 eV on a centre and 1 point on a share nine times in ten, but another choice of orbitals often changes a share by 10 to 60% of itself, and typically moves a centre by 0.1 eV, or by 0.3 for an early metal's d and 0.7 for a metal's p."}, "notes": ["Our DFT code projects the states on free atoms' orbitals, made orthogonal by Löwdin's method, and our own script averages over energy, so counts and shares are approximate.", "A shell's centre is the mean energy of the middle 80% of its filled states, over all its element's atoms, and its marks are the means around their 10% and 90% points. Its count includes its share of the bonds, so a formally empty shell has one too.", "Energies are from the valence-band top, and states are counted down to −17 eV. A shell may have gaps between its marks, so its centre is a mean and needn't be a level. Weight in a distant band can pull a mark far out, and the centre too.", "The shares of the highest filled and the lowest empty state are means over any states that are degenerate with them. Those within 0.3 eV can differ, since a flatter band nearby can outweigh that state.", "The rest of the states lies in shells that aren't named, such as most elements' outer s, or in no orbital, as between the atoms. Most metals' empty p shells aren't projected on, so their neighbours' counts and shares take in part of that weight.", "These states are calculated without spin–orbit coupling, which would split I 5p and Tl 6p.", "The remaining notes are on the crystal's structure and ground state.", "Nearly all the compounds of Fr from which the hull is built are copies of like elements' compounds, so a missing competing phase is likelier than usual.", "Without spin–orbit coupling, the gap in r²SCAN+rVV10 of a halide of Tl or Pb is typically about 10% too narrow.", "With spin–orbit coupling a gap in r²SCAN+rVV10 is usually too narrow, so it needn't be nearer the real one than the gap without."], "values": {"filled_shells": {"Tl 6s": {"electrons_per_atom": 2.0, "centre_eV": -4.04, "lower_mark_eV": -4.9, "upper_mark_eV": -0.5}, "Tl 6p": {"electrons_per_atom": 0.9, "centre_eV": null, "lower_mark_eV": null, "upper_mark_eV": -1.1}, "I 5p": {"electrons_per_atom": 5.3, "centre_eV": -1.39, "lower_mark_eV": -3.1, "upper_mark_eV": -0.5}}, "shares_within_0.3_eV_of_the_valence_band_top_percent": {"I 5p": 71, "Tl 6s": 26, "Tl 6p": 2, "the rest": 2}, "shares_within_0.3_eV_of_the_conduction_band_bottom_percent": {"Tl 6p": 80, "I 5p": 3, "Tl 6s": 1, "the rest": 16}, "shares_of_the_highest_filled_state_percent": {"I 5p": 69, "Tl 6s": 29, "the rest": 2}, "shares_of_the_lowest_empty_state_percent": {"Tl 6p": 84, "I 5p": 1, "the rest": 16}}, "structure": {"cell": {"a": 8.769, "b": 14.867, "c": 8.68, "beta": 109.01}, "sites": [["Fr", "2a", 0, 0, 0], ["Tl", "2d", 0, 0.5, 0.5], ["Tl", "4g", 0, 0.3293, 0], ["Tl", "4h", 0, 0.157, 0.5], ["I", "4i", 0.2777, 0, 0.7538], ["I", "8j", 0.2318, 0.3223, 0.7326]], "relaxed_in": "r²SCAN+rVV10", "starting_structure": "a guess, made by putting other elements into another crystal's structure, with its cell estimated from like compounds, by learned potentials and a fit to DFT's volumes"}, "ground_state": {"method": "r²SCAN+rVV10", "program": "our DFT code", "energy_above_hull_meV_per_atom": 39, "magnetic_order": "none"}, "notes_on_the_results": {"notes": ["Part of Tl 6p lies far down, among the s bands, which pull its lower mark down to −11.8 eV, and can pull its centre too, which comes out at −3.13 eV, so neither is given as a value."]}, "run_times": {"this_property": ["Our DFT code, r²SCAN+rVV10 single point with density of states (12 atoms, 48 k-points, 448-point k-mesh for the density of states): 91 s on 16 vCPUs (Intel Xeon)."]}}